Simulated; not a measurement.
{"series": "Local modes of C_O–W_Hf(-2) across hosts", "what_changes": "the host", "about": "These values are gathered from the members' own records, and the series may have further members that aren't given here. A pair of members is compared in the methods that have both. The methods disagree on it if two put it in opposite orders, each by more than any stated margin, and it's otherwise too close to tell if one is within that margin. Signs are counted likewise. A percentage is null where the mean size is within the margin. Agreement between methods doesn't show that they're right.", "quantities": [{"quantity": "the harmonic wavenumber of the highest local vibrational mode of the defect's light atoms and their neighbours, in cm⁻¹", "methods_and_checks": ["Plane-wave PAW DFT in VASP, by finite displacements, in cells of 64 to 224 sites. Each method relaxes the defect itself, on one fixed lattice. A mode counts as local only outside the host's phonon bands, so a defect with none may still vibrate faster than one whose mode lies in a gap between them. Another method's value is for the mode that is highest in r²SCAN, though it may not be that method's own highest. It's r²SCAN's value times their ratio, which may be from a smaller cell or fewer k-points. A small v is a vacancy. For modes of heavier atoms, r²SCAN passed a check against 45 measured lines in semiconductors, with none in an oxide. It found no mode for one. Its harmonic values of the rest were 2.0% off on average and 9% at worst, and its changes between defects in one host were 8% off, with the right sign in 269 of the 270 that were over 3%. HSE06 was about 2% off, and PBEsol and RPBE 3 to 4% too low."], "members": [{"member": "Hf₀.₅Zr₀.₅O₂ in hafnia's polar orthorhombic form, with Hf and Zr in alternate (001) planes", "note": "In r²SCAN it lies 19% above the host's phonon bands. The light atom with the largest share is C (90%), which is nearest to W at 1.87 Å and Zr at 2.19 Å.", "r²SCAN": 935.0, "HSE06": 953.0, "PBEsol": 911.0, "RPBE": 916.0}, {"member": "monoclinic HfO₂", "note": "In r²SCAN it lies 5% above the host's phonon bands, but so near them that the longest longitudinal optical waves, which the cell lacks, may reach it. The light atom with the largest share is C (82%), which is nearest to W at 2.02 Å and Hf at 2.10 Å.", "r²SCAN": 860.0, "HSE06": 865.0, "PBEsol": 832.0, "RPBE": 856.0}], "agreement": {"margin": 10.0, "all methods": {"on_each_member's_sign": {"agree": 2, "disagree": 0}, "on_each_pair's_order": {"agree": 1, "disagree": 0}}, "HSE06 against r²SCAN": {"on_each_member's_sign": {"agree": 2, "disagree": 0}, "on_each_pair's_order": {"agree": 1, "disagree": 0}, "mean_difference": 11.5, "mean_absolute_difference_as_percent_of_the_mean_size": 1.3, "mean_absolute_difference_in_changes_between_members_as_percent_of_their_mean_size": 17.3}, "PBEsol against r²SCAN": {"on_each_member's_sign": {"agree": 2, "disagree": 0}, "on_each_pair's_order": {"agree": 1, "disagree": 0}, "mean_difference": -26.0, "mean_absolute_difference_as_percent_of_the_mean_size": 2.9, "mean_absolute_difference_in_changes_between_members_as_percent_of_their_mean_size": 5.3}, "RPBE against r²SCAN": {"on_each_member's_sign": {"agree": 2, "disagree": 0}, "on_each_pair's_order": {"agree": 1, "disagree": 0}, "mean_difference": -11.5, "mean_absolute_difference_as_percent_of_the_mean_size": 1.3, "mean_absolute_difference_in_changes_between_members_as_percent_of_their_mean_size": 20.0}}}]}